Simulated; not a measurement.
{"material": "P-4m2 Si₃Ge(110) [diamond structure (100)] on P4/nmm WO₃(001)", "family": "junctions of semiconductors and insulators", "design": {"substrate": "WO3", "film": "Si3Ge", "fit": 1}, "method": "One abrupt interface between two stoichiometric slabs in vacuum, at 0 K, with the film strained to the substrate. Indices are on the axes of each space group's standard setting. Each crystal was relaxed beforehand in r²SCAN+rVV10 in VASP. The learned potential PET-MAD ranked its faces and endings, and with D3 chose the arrangement, and but for magnetic metals and some other magnets set the film's thinning and inner displacements and each slab's far face, which DFT holds as they are. r²SCAN+rVV10 in our DFT code (PAW, 480 eV, dipole correction) relaxed up to 6 Å on each side of the interface, and the same atoms of each slab alone, for up to three pairs of endings. The values are those of the pair with the highest work of separation less the cost of its two cuts, which is the potential's less what the bare slabs gain in DFT. Band edges are those of the unstrained bulk crystals in HSE06, plus any spin–orbit shift from r²SCAN in VASP, lined up by the atoms' potentials in each slab's middle, and followed to the interface along any field there.", "check_against_measurements": {"summary": "The valence offsets were compared with published measurements on 103 pairs, whatever face was measured, and the conduction offsets on 40, many of them derived from measured gaps. They were 0.91 and 0.93 eV off (root mean square). Half of the valence offsets were within 0.38 eV, but 19 missed by over 1 eV, and the worst by 3.9 eV. Sorted afterwards, those with a face that is said to be made neutral by a partly filled plane, or with a warning of a field, did no better than predicting no change, and those with a gap of over 6 eV were about 1.2 eV off. The work and the dipole are unchecked. About a fifth of the library was added after this comparison: most of its magnets, ordered alloys and semimetals, every crystal of over 24 atoms, and those with Pr, Nd or a noble gas.", "properties": {"valence offset": {"bar": "missed, with a mean error in a change of 0.92 eV, against a bar of 0.35 and 1.76 for predicting no change", "least_change_taken_as_resolved": "0.95 eV"}, "conduction offset": {"bar": "missed, with a mean error in a change of 0.70 eV, against a bar of 0.35 and 1.42 for predicting no change", "least_change_taken_as_resolved": "0.95 eV"}}}, "warnings": ["Under this face, Si₃Ge's ordered cell has planes with unlike shares of Si and Ge, where a random alloy's are alike. So its bare levels and the values belong to this ordering and ending, and needn't be the alloy's.", "Si₃Ge is a small ordered cell, which stands for a crystal whose mixed atoms are usually disordered. Its gap and band edges may differ from a random one's by a few tenths of an eV.", "Nothing tests how far the two crystals would react in time, or whether this interface could be grown. Other faces, endings or oxygen contents can give very different values."], "caution": "Some of these results are doubtful; see the notes after them.", "substrate": {"formula": "WO3", "space_group": "P4/nmm", "lattice_lengths_A": [5.302, 5.302, 3.92], "face": "(001)", "cells_in_the_ending": 1, "outer_planes_before_relaxing": "O, WO₄ at 2.0 Å, W at 2.3 Å (the cut goes through a plane of O₂, and leaves it partly filled, with O)", "on_the_relaxed_bare_face": "each element's outermost atom lies at a depth of 0.0 Å for O and 1.7 Å for W", "hse06_gap_eV": 1.66, "r2scan_rvv10_gap_without_spin_orbit_coupling_eV": 0.94, "spin_orbit_coupling_included": true, "bare_ionisation_energy_eV": 8.55, "bare_electron_affinity_eV": 6.88}, "film": {"formula": "Si3Ge", "space_group": "P-4m2", "lattice_lengths_A": [3.868, 3.868, 5.496], "face": "(110)", "cells_in_the_ending": 1, "outer_planes_before_relaxing": "Si, SiGe at 1.4 Å, Si₂ at 2.7 Å (the cut goes through a plane of Si₂, and leaves it partly filled, with Si)", "on_the_relaxed_bare_face": "each element's outermost atom lies at a depth of 0.0 Å for Si and 0.7 Å for Ge", "note": "The lattice lengths are the unstrained crystal's, and the bare levels the strained film's.", "hse06_gap_eV": 0.82, "r2scan_rvv10_gap_without_spin_orbit_coupling_eV": 0.47, "spin_orbit_coupling_included": true, "bare_ionisation_energy_eV": 4.78, "bare_electron_affinity_eV": 3.96}, "fit": "1 cell of Si₃Ge(110) on 1 of WO₃(001), with [001] along [100], in 28.1 Å² and 88 atoms; the film is strained by −3.1% and −3.5% in the plane and +3.0% along its normal", "values": {"valence_offset_eV": 2.25, "conduction_offset_eV": 1.41, "work_of_separation_J_per_m2": 1.46, "shortest_distance_across_A": 1.66, "interface_dipole_eV": -1.51, "alignment": "a broken gap (type III), with the lower conduction edge in WO₃ and the higher valence edge in Si₃Ge"}, "standard_errors": {"valence_offset_eV": 0.2, "conduction_offset_eV": 0.2, "interface_dipole_eV": 0.2}, "definitions": {"valence_offset_eV": "The film's valence edge less the substrate's.", "conduction_offset_eV": "The film's conduction edge less the substrate's.", "work_of_separation_J_per_m2": "The energy to part the interface into two relaxed slabs, with the film still strained.", "shortest_distance_across_A": "The shortest distance between an atom of the substrate and one of the film.", "interface_dipole_eV": "How far joining raises the film's levels against the substrate's, from where a common vacuum level puts them.", "standard_errors": "Rough allowances for tied endings, a field in a slab, charge in r²SCAN's bands or a semimetal's gap on the k-mesh. They aren't statistical, and leave out the method's own error."}, "search": ["the learned potential PET-MAD, with D3's dispersion, relaxed 32 placings, and has a work of separation of 1.75 J/m² for this one", "WO₃ ends, before relaxing and in one cell of its face, in O, WO₄ at 2.0 Å, W at 2.3 Å (the cut goes through a plane of O₂, and leaves it partly filled, with O)", "Si₃Ge ends, before relaxing and in one cell of its face, in Si, SiGe at 1.4 Å, Si₂ at 2.7 Å (the cut goes through a plane of Si₂, and leaves it partly filled, with Si)", "Si₃Ge's indices are on its ordered cell's axes, and its (110) is the (100) face of its parent diamond structure", "the far face of Si₃Ge, away from the interface, is capped with hydrogen, which the count of atoms includes"], "other_endings": [], "bonding": "shortest distance across 1.66 Å (Si–O, the film's atom first); contacts within 1.17 times their covalent radii and 0.7 Å of both atoms' shortest: Si–O 7.1 per nm² at 1.66–1.76 Å", "structure": {"cell_A": [[5.302, 0.0, 0.0], [0.0, 5.302, 0.0], [0.0, 0.0, 64.0]], "symbols": "O W O O O O W O O W O O O O W O O W O O O O W O O W O O O O W O O W O O O O W O O W O O O O W O Si Ge Si Si Si Ge Si Si Si Ge Si Si Si Ge Si Si Si Ge Si Si Si Ge Si Si Si Ge Si Si Si Ge Si Si Si Ge Si Si H H H H", "substrate_atoms": 48, "positions_from_the_learned_potential_A": [[5.3, 2.65, 6.95], [0.01, 2.65, 8.64], [3.95, 1.3, 8.91], [1.35, 1.3, 8.91], [1.35, 4.01, 8.9], [3.94, 4.0, 8.9], [2.66, 0.0, 9.33], [5.3, 2.66, 10.96], [2.65, 5.3, 11.05], [0.0, 2.65, 12.71], [3.98, 1.33, 12.97], [1.33, 1.33, 12.97], [1.33, 3.98, 12.97], [3.98, 3.98, 12.97], [2.65, 0.0, 13.23], [0.0, 2.65, 14.88], [2.65, 0.0, 14.98], [0.0, 2.65, 16.63], [3.98, 1.33, 16.89], [1.33, 1.33, 16.89], [1.33, 3.98, 16.89], [3.98, 3.98, 16.89], [2.65, 0.0, 17.15], [0.0, 2.65, 18.8], [2.65, 0.0, 18.9], [0.0, 2.65, 20.56], [3.98, 1.33, 20.81], [1.33, 1.33, 20.81], [1.33, 3.98, 20.81], [3.98, 3.98, 20.81], [2.65, 0.0, 21.07], [0.0, 2.65, 22.72], [2.65, 0.0, 22.82], [0.0, 2.65, 24.48], [3.98, 1.33, 24.73], [1.33, 1.33, 24.73], [1.33, 3.98, 24.73], [3.98, 3.98, 24.73], [2.66, 0.01, 24.83], [5.13, 2.49, 26.65], [2.73, 0.08, 26.76], [5.28, 2.62, 28.36], [4.03, 1.41, 29.33], [1.28, 1.3, 28.66], [1.29, 3.9, 28.6], [4.0, 3.96, 28.66], [2.57, 5.21, 28.62], [2.58, 5.22, 30.56], [1.22, 1.21, 56.16], [5.25, 5.18, 54.76], [2.5, 2.43, 54.7], [1.23, 3.81, 53.35], [3.83, 1.11, 53.35], [5.18, 2.46, 51.95], [2.54, 5.1, 51.93], [1.23, 1.13, 50.54], [3.83, 3.78, 50.53], [5.19, 5.1, 49.12], [2.53, 2.45, 49.14], [1.24, 3.76, 47.72], [3.83, 1.15, 47.72], [5.19, 2.45, 46.3], [2.53, 5.11, 46.33], [1.24, 1.11, 44.9], [3.83, 3.8, 44.9], [5.19, 5.1, 43.48], [2.53, 2.45, 43.51], [1.24, 3.76, 42.09], [3.83, 1.15, 42.09], [5.19, 2.45, 40.67], [2.53, 5.11, 40.69], [1.24, 1.11, 39.27], [3.83, 3.8, 39.27], [5.19, 5.1, 37.85], [2.53, 2.45, 37.88], [1.24, 3.76, 36.44], [3.83, 1.14, 36.47], [5.17, 2.44, 35.02], [2.55, 5.12, 35.07], [1.26, 1.11, 33.61], [3.83, 3.82, 33.62], [0.1, 4.91, 32.17], [2.37, 2.65, 32.25], [3.7, 1.05, 31.0], [0.35, 2.07, 57.01], [2.06, 0.36, 57.05], [4.45, 4.32, 55.73], [3.36, 3.22, 55.6]], "relaxed_positions_A": [[5.3, 2.65, 6.95], [0.01, 2.65, 8.64], [3.95, 1.3, 8.91], [1.35, 1.3, 8.91], [1.35, 4.01, 8.9], [3.94, 4.0, 8.9], [2.66, 0.0, 9.33], [5.3, 2.66, 10.96], [2.65, 5.3, 11.05], [0.0, 2.65, 12.71], [3.98, 1.33, 12.97], [1.33, 1.33, 12.97], [1.33, 3.98, 12.97], [3.98, 3.98, 12.97], [2.65, 0.0, 13.23], [0.0, 2.65, 14.88], [2.65, 0.0, 14.98], [0.0, 2.65, 16.63], [3.98, 1.33, 16.89], [1.33, 1.33, 16.89], [1.33, 3.98, 16.89], [3.98, 3.98, 16.89], [2.65, 0.0, 17.15], [0.0, 2.65, 18.8], [2.65, 0.0, 18.9], [0.0, 2.65, 20.56], [3.98, 1.33, 20.81], [1.33, 1.33, 20.81], [1.33, 3.98, 20.81], [3.98, 3.98, 20.81], [2.65, 0.0, 21.07], [0.0, 2.65, 22.72], [2.65, 0.0, 22.82], [0.0, 2.65, 24.48], [3.98, 1.33, 24.73], [1.33, 1.33, 24.73], [1.33, 3.98, 24.73], [3.98, 3.98, 24.73], [2.66, 0.01, 24.85], [5.15, 2.49, 26.66], [2.73, 0.07, 26.79], [5.27, 2.59, 28.37], [3.99, 1.39, 29.3], [1.23, 1.24, 28.65], [1.29, 3.84, 28.65], [3.98, 3.93, 28.64], [2.55, 5.18, 28.64], [2.57, 5.2, 30.55], [1.23, 1.24, 56.09], [5.25, 5.2, 54.69], [2.51, 2.45, 54.63], [1.24, 3.83, 53.28], [3.83, 1.14, 53.28], [5.18, 2.49, 51.88], [2.54, 5.13, 51.86], [1.24, 1.15, 50.47], [3.84, 3.81, 50.46], [5.19, 5.13, 49.05], [2.54, 2.48, 49.07], [1.24, 3.78, 47.65], [3.83, 1.17, 47.65], [5.19, 2.48, 46.23], [2.54, 5.13, 46.26], [1.24, 1.13, 44.83], [3.83, 3.82, 44.84], [5.19, 5.13, 43.41], [2.54, 2.48, 43.44], [1.24, 3.78, 42.02], [3.83, 1.17, 42.02], [5.19, 2.48, 40.6], [2.54, 5.13, 40.62], [1.24, 1.13, 39.2], [3.83, 3.82, 39.2], [5.19, 5.13, 37.78], [2.54, 2.48, 37.81], [1.23, 3.78, 36.38], [3.84, 1.17, 36.4], [5.17, 2.46, 34.95], [2.55, 5.14, 35.02], [1.26, 1.13, 33.56], [3.84, 3.86, 33.56], [0.08, 4.96, 32.11], [2.38, 2.66, 32.2], [3.68, 1.05, 30.99], [0.36, 2.1, 56.94], [2.07, 0.39, 56.98], [4.46, 4.35, 55.66], [3.37, 3.25, 55.54]], "largest_force_eV_per_A": 0.039}, "notes_on_the_results": {"warnings": ["The slab of WO₃ carries a field, by which its levels are put 0.25 eV lower at the interface than in its middle. The values are less sure for that.", "WO₃'s bare levels, and so the dipole, are those of its partly filled plane, and may be far from a real surface's. So may the line-up, where the crystals hardly bond.", "Si₃Ge's bare levels, and so the dipole, are those of its partly filled plane, and may be far from a real surface's. So may the line-up, where the crystals hardly bond.", "In r²SCAN's narrower gaps the two crystals' bands overlap, so charge that passes between them may make the offsets too small.", "Alone, the slab of Si₃Ge has rearranged, moving an atom of Si by 1.9 Å. Its bare levels are that slab's, and the work is measured against it."]}, "run_times": ["structure search with the learned potential PET-MAD and D3 (88 atoms): 251 s on 16 vCPUs (AMD EPYC).", "r²SCAN+rVV10 potentials and edges of a bulk crystal in our DFT code, 2 runs (4 to 8 atoms): 4 to 8 s each on 16 vCPUs (AMD EPYC, Intel Xeon).", "HSE06 band edges of a bulk crystal in our DFT code, 2 runs (4 to 8 atoms): 5 to 7 s each on 16 vCPUs (AMD EPYC).", "r²SCAN+rVV10 relaxation of a slab in our DFT code, 3 runs (40 to 88 atoms): 81 to 242 s each on 16 vCPUs (AMD EPYC).", "r²SCAN+rVV10 single point of a slab in our DFT code, 3 runs (40 to 88 atoms): 14 to 65 s each on 16 vCPUs (AMD EPYC)."]}